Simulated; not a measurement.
{"series": "Paramagnetic pairs with Al on a site of Ge in quartz-type GeO₂, at the charge -1", "what_changes": "its partner (a small v is a vacancy)", "about": "These values are gathered from the members' own records, and the series may have further members that aren't given here. A pair of members is compared in the methods that have both. The methods disagree on it if two put it in opposite orders, each by more than any stated margin, and it's otherwise too close to tell if one is within that margin. Signs are counted likewise. A percentage is null where the mean size is within the margin. Agreement between methods doesn't show that they're right.", "quantities": [{"quantity": "the principal hyperfine coupling of ⁷³Ge, for the shell and along the axis where it's largest in HSE06, in MHz", "methods_and_checks": ["These are calculated by DFT in VASP, in HSE06, a dielectric-dependent PBE0, r²SCAN and PBEsol, all at HSE06's static structure, with no spin–orbit coupling. Even in the hybrids, a small isotropic part can be off by tens of per cent or more for that reason, as each record's tests on radicals show. Each cell has one k-point. For the same spin density a coupling goes as 1/S. Against measured couplings, HSE06's median error in size was 7% for nuclei other than transition-metal guests' own, which passed our check, and 39% for those, which missed it: d³ and d⁵ ions were too small, and the d⁷ and d⁸ ions of Co, Ni and Cu too large."], "members": [{"member": "Al_Ge, S = 1/2", "HSE06": 1.39, "DD-PBE0": 0.98, "r²SCAN": 2.61, "PBEsol": 3.37}, {"member": "F_O, S = 1/2", "note": "never the lowest charge", "HSE06": -896.0, "DD-PBE0": -925.0, "r²SCAN": -857.0, "PBEsol": -753.0}, {"member": "Y_Ge, S = 1/2", "HSE06": 1.95, "DD-PBE0": 1.57, "r²SCAN": 3.07, "PBEsol": 3.76}], "agreement": {"margin": 1.0, "all methods": {"on_each_member's_sign": {"agree": 2, "disagree": 0, "too_close_to_tell": 1}, "on_each_pair's_order": {"agree": 2, "disagree": 0, "too_close_to_tell": 1}}, "DD-PBE0 against HSE06": {"on_each_member's_sign": {"agree": 2, "disagree": 0, "too_close_to_tell": 1}, "on_each_pair's_order": {"agree": 2, "disagree": 0, "too_close_to_tell": 1}, "mean_difference": -9.93, "mean_absolute_difference_as_percent_of_the_mean_size": 3.3, "mean_absolute_difference_in_changes_between_members_as_percent_of_their_mean_size": 3.2}, "r²SCAN against HSE06": {"on_each_member's_sign": {"agree": 3, "disagree": 0}, "on_each_pair's_order": {"agree": 2, "disagree": 0, "too_close_to_tell": 1}, "mean_difference": 13.8, "mean_absolute_difference_as_percent_of_the_mean_size": 4.6, "mean_absolute_difference_in_changes_between_members_as_percent_of_their_mean_size": 4.2}, "PBEsol against HSE06": {"on_each_member's_sign": {"agree": 3, "disagree": 0}, "on_each_pair's_order": {"agree": 2, "disagree": 0, "too_close_to_tell": 1}, "mean_difference": 48.9, "mean_absolute_difference_as_percent_of_the_mean_size": 16.3, "mean_absolute_difference_in_changes_between_members_as_percent_of_their_mean_size": 15.7}}}, {"quantity": "the principal hyperfine coupling of ¹⁷O, for the shell and along the axis where it's largest in HSE06, in MHz", "methods_and_checks": ["These are calculated by DFT in VASP, in HSE06, a dielectric-dependent PBE0, r²SCAN and PBEsol, all at HSE06's static structure, with no spin–orbit coupling. Even in the hybrids, a small isotropic part can be off by tens of per cent or more for that reason, as each record's tests on radicals show. Each cell has one k-point. For the same spin density a coupling goes as 1/S. Against measured couplings, HSE06's median error in size was 7% for nuclei other than transition-metal guests' own, which passed our check, and 39% for those, which missed it: d³ and d⁵ ions were too small, and the d⁷ and d⁸ ions of Co, Ni and Cu too large."], "members": [{"member": "Al_Ge, S = 1/2", "HSE06": -310.0, "DD-PBE0": -324.0, "r²SCAN": -339.0, "PBEsol": -224.0}, {"member": "F_O, S = 1/2", "note": "never the lowest charge", "HSE06": -145.0, "DD-PBE0": -148.0, "r²SCAN": -150.0, "PBEsol": -133.0}, {"member": "Y_Ge, S = 1/2", "HSE06": -297.0, "DD-PBE0": -309.0, "r²SCAN": -332.0, "PBEsol": -228.0}], "agreement": {"margin": 1.0, "all methods": {"on_each_member's_sign": {"agree": 3, "disagree": 0}, "on_each_pair's_order": {"agree": 2, "disagree": 1}}, "DD-PBE0 against HSE06": {"on_each_member's_sign": {"agree": 3, "disagree": 0}, "on_each_pair's_order": {"agree": 3, "disagree": 0}, "mean_difference": -9.67, "mean_absolute_difference_as_percent_of_the_mean_size": 3.9, "mean_absolute_difference_in_changes_between_members_as_percent_of_their_mean_size": 6.7}, "r²SCAN against HSE06": {"on_each_member's_sign": {"agree": 3, "disagree": 0}, "on_each_pair's_order": {"agree": 3, "disagree": 0}, "mean_difference": -23.0, "mean_absolute_difference_as_percent_of_the_mean_size": 9.2, "mean_absolute_difference_in_changes_between_members_as_percent_of_their_mean_size": 18.2}, "PBEsol against HSE06": {"on_each_member's_sign": {"agree": 3, "disagree": 0}, "on_each_pair's_order": {"agree": 2, "disagree": 1}, "mean_difference": 55.7, "mean_absolute_difference_as_percent_of_the_mean_size": 22.2, "mean_absolute_difference_in_changes_between_members_as_percent_of_their_mean_size": 44.8}}}]}